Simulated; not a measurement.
{"formula": "AgCu5F12", "space_group": "P-1", "property": "magnetic ground state among collinear orders", "method": {"name": "r²SCAN", "program": "dft", "known_error": "On insulators without a U in our tests, it told rightly whether a magnet has a net moment or is an antiferromagnet in 124 of 135, missed measured ordered moments by 0.4 μB on average, and gave an order to 9 of 22 that really have none. Its competing phases and elements may have used one too. Put on one zero, their energies agreed within 0.13 meV per atom in nine of ten, but about one magnetic run in fifty ended in another state."}, "notes": ["The moments are spins alone, and a site's is that within a sphere whose radius is about 0.4 of its atom's shortest bond.", "A label such as Cu1 counts that element's sites, in the structure's order."], "caution": "Some of these results are doubtful; see the notes after them.", "structure": {"cell": {"a": 4.666, "b": 4.593, "c": 10.212, "alpha": 89.31, "beta": 82.09, "gamma": 89.38}, "sites": [["Ag", "1a", 0, 0, 0], ["Cu", "1h", 0.5, 0.5, 0.5], ["Cu", "2i", 0.0032, 0.9994, 0.6602], ["Cu", "2i", 0.4917, 0.4976, 0.1773], ["F", "2i", 0.2143, 0.802, 0.5132], ["F", "2i", 0.2147, 0.8025, 0.1951], ["F", "2i", 0.2185, 0.7919, 0.8289], ["F", "2i", 0.282, 0.3014, 0.3259], ["F", "2i", 0.2882, 0.299, 0.6468], ["F", "2i", 0.3112, 0.3227, 0.9783]], "relaxed_in": "r²SCAN", "starting_structure": "a guess, made by putting other elements into another crystal's structure, and relaxing or resizing it with learned potentials"}, "values": {"magnetic_order": "antiferromagnetic", "kind_of_order_is_decided_in_this_method": true, "net_moment_μB_per_formula_unit": 0.0, "site_moments_μB": {"Ag": [0.52, -0.52], "Cu1": [0.74, -0.74], "Cu2": [0.74, -0.74], "Cu3": [0.72, -0.72], "F6": [0.03, -0.03]}, "list_of_orders": [{"order": "the ground state's order (spins opposed in all of the Cu2–Cu2 pairs at 3.29 Å, all of the Cu1–Cu3 pairs at 3.30 Å, all of the Ag–Cu2 pairs at 3.49 Å, all of the Cu2–Cu3 pairs at 3.49 Å, all of the Cu1–Cu2 pairs at 3.49 Å and all of the Ag–Cu3 pairs at 3.62 Å)", "energy_meV_per_magnetic_atom": -20}, {"order": "spins opposed in none of the Cu2–Cu2 pairs at 3.29 Å, none of the Cu1–Cu3 pairs at 3.30 Å, none of the Ag–Cu2 pairs at 3.49 Å, all of the Cu2–Cu3 pairs at 3.49 Å, all of the Cu1–Cu2 pairs at 3.49 Å and all of the Ag–Cu3 pairs at 3.62 Å", "energy_meV_per_magnetic_atom": -15.8}, {"order": "spins opposed in all of the Cu2–Cu2 pairs at 3.29 Å, all of the Cu1–Cu3 pairs at 3.30 Å, none of the Ag–Cu2 pairs at 3.49 Å, all of the Cu2–Cu3 pairs at 3.49 Å, all of the Cu1–Cu2 pairs at 3.49 Å and none of the Ag–Cu3 pairs at 3.62 Å", "energy_meV_per_magnetic_atom": -10.8}, {"order": "Ag opposed to Cu (spins opposed in none of the Cu2–Cu2 pairs at 3.29 Å, none of the Cu1–Cu3 pairs at 3.30 Å, all of the Ag–Cu2 pairs at 3.49 Å, none of the Cu2–Cu3 pairs at 3.49 Å, none of the Cu1–Cu2 pairs at 3.49 Å and all of the Ag–Cu3 pairs at 3.62 Å)", "energy_meV_per_magnetic_atom": 0}]}, "ground_state": {"method": "r²SCAN", "program": "dft", "energy_above_hull_meV_per_atom": 8}, "notes_on_the_results": {"notes": ["By their coarse meshes of k-points, the list's energies can be several meV off.", "Spins are opposed in all of the Cu2–Cu2 pairs at 3.28 Å and in all of the Cu1–Cu3 pairs at 3.30 Å. The spins form alternating (101) layers, 1.5 Å apart.", "This is the lowest state found from 45 collinear starts. The list's distances and energies, per Ag or Cu atom, are from rougher runs with fewer k-points, on the structure relaxed from parallel spins. With the two compared states relaxed and with the full k-points, this state lies 22 meV per Ag or Cu atom below the state that parallel spins led to. Some spins of a parallel start turned over by themselves, so there is no relaxed parallel state to compare with. The list leaves out further states, from −10.3 up.", "Without a U, the gap in r²SCAN of a compound with moments on an open d shell can be several times too narrow."]}}